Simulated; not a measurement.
{"formula": "KAc2NbO6", "space_group": "C2/m", "property": "orbital make-up of the electronic states", "method": {"name": "r²SCAN, with Löwdin's projections of the states", "program": "our DFT code", "known_error": "In our tests on 61 crystals, our DFT code and VASP agreed within 0.05 eV on a centre and 1 point on a share nine times in ten, but another choice of orbitals often changes a share by 10 to 60% of itself, and typically moves a centre by 0.1 eV, or by 0.3 for an early metal's d and 0.7 for a metal's p."}, "notes": ["Our DFT code projects the states on free atoms' orbitals, made orthogonal by Löwdin's method, and our own script averages over energy, so counts and shares are approximate.", "A shell's centre is the mean energy of the middle 80% of its filled states, over all its element's atoms, and its marks are the means around their 10% and 90% points. Its count includes its share of the bonds, so a formally empty shell has one too.", "What a shell has below the lowest energy that is counted, as in the 2s bands of N, O and F, is left out, so its count can be short.", "Energies are from the valence-band top, and states are counted down to −12 eV, or −17 for K 3p. A shell may have gaps between its marks, so its centre is a mean and needn't be a level. Weight in a distant band can pull a mark far out, and the centre too.", "The shares of the highest filled and the lowest empty state are means over any states that are degenerate with them. Those within 0.3 eV can differ, since a flatter band nearby can outweigh that state.", "The rest of the states lies in shells that aren't named, such as most elements' outer s, or in no orbital, as between the atoms. Most metals' empty p shells aren't projected on, so their neighbours' counts and shares take in part of that weight.", "The d shell of Ac is wide enough to take in part of the neighbours' states, so its weight in the filled states can be too high.", "The f shell of Ac is empty in the free atom, so its count is mixed in from other states, and its weight in the filled states depends much on the projection.", "r²SCAN puts the empty f levels of Ac too low, so their share of the lowest empty states can be too high.", "The values leave out spin–orbit coupling.", "The remaining notes are on the crystal's structure and ground state.", "In a wide-gap oxide of Ti, V, Nb, Ta, Mo or W, the gap in r²SCAN is typically 0 to 15% below the measured edge of absorption, by our tests."], "values": {"filled_shells": {"K 3p": {"electrons_per_atom": 5.9, "centre_eV": -12.36, "lower_mark_eV": -12.6, "upper_mark_eV": -12.0}, "Ac 6d": {"electrons_per_atom": 1.1, "centre_eV": -2.0, "lower_mark_eV": -3.5, "upper_mark_eV": -0.7}, "Ac 5f": {"electrons_per_atom": 0.4, "centre_eV": -1.36, "lower_mark_eV": -4.3, "upper_mark_eV": -0.3}, "Nb 4d": {"electrons_per_atom": 2.6, "centre_eV": -3.15, "lower_mark_eV": -3.5, "upper_mark_eV": -2.4}, "O 2p": {"electrons_per_atom": 4.8, "centre_eV": -1.64, "lower_mark_eV": -3.3, "upper_mark_eV": -0.3}}, "shares_within_0.3_eV_of_the_valence_band_top_percent": {"O 2p": 90, "Ac 5f": 4, "Ac 6d": 2, "the rest": 4}, "shares_within_0.3_eV_of_the_conduction_band_bottom_percent": {"Nb 4d": 39, "Ac 6d": 30, "O 2p": 17, "Ac 5f": 5, "the rest": 8}, "shares_of_the_highest_filled_state_percent": {"O 2p": 91, "Ac 5f": 4, "Ac 6d": 1, "the rest": 4}, "shares_of_the_lowest_empty_state_percent": {"Ac 6d": 53, "Nb 4d": 20, "O 2p": 15, "Ac 5f": 4, "the rest": 7}}, "structure": {"cell": {"a": 13.064, "b": 5.929, "c": 9.123, "beta": 106.23}, "sites": [["K", "4i", 0.1147, 0, 0.4866], ["Ac", "4i", 0.1307, 0, 0.9267], ["Ac", "4i", 0.4091, 0, 0.7873], ["Nb", "4i", 0.3405, 0, 0.2981], ["O", "4g", 0, 0.2536, 0], ["O", "4i", 0.3184, 0, 0.488], ["O", "8j", 0.051, 0.2744, 0.7019], ["O", "8j", 0.2396, 0.2259, 0.1722]], "relaxed_in": "r²SCAN", "starting_structure": "a guess, made by putting other elements into another crystal's structure, and relaxing or resizing it with learned potentials"}, "ground_state": {"method": "r²SCAN", "program": "our DFT code", "energy_above_hull_meV_per_atom": 0, "magnetic_order": "none"}, "notes_on_the_results": {"notes": ["The highest energy at which K 3p holds most of the states is −11.98 eV, with no empty range between that and the next filled states."]}, "run_times": {"this_property": ["Our DFT code, r²SCAN single point with density of states (20 atoms, 75 k-points, 847-point k-mesh for the density of states): 1.8 min on 16 vCPUs (Intel Xeon)."]}}